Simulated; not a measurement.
{"property": "segregation of a dopant, solute or vacancy to a planar fault", "host": "InN", "host_structure": "wurtzite", "fault": "I1 stacking fault on (0 0 0 1)", "guest": "Fe on a site of In, neutral", "series": ["Guests on sites of In at the I1 stacking fault on (0 0 0 1) in wurtzite InN"], "definition": "A segregation energy is that of the cell with the guest at a site, less that with it at the reference, 12.5 Å from the fault's middle. A negative one means that the fault binds the guest. The record is for this charge alone, which needn't be the stable one.", "method": "r²SCAN, with plane waves and PAW, in a fixed periodic cell of 216 sites, in which the faults lie 26 Å apart and the guest 12.3 Å from its images. The learned potential PET-MAD, which knows no charge, relaxed 24 starts, with the guest or its neighbours pushed off each site. r²SCAN relaxed every atom, from each ideal site, shaken and without symmetry. The plane waves faded out smoothly about a cutoff of 510 eV, with Gaussian smearing of 0.01 eV, and energies are taken to zero width. The k-mesh was 2×2×1, shifted off Γ. The DFT code's search for lower electronic states ran on each final structure, and included magnetic ones. HSE06 and PBEsol repeated the main sites as single points on r²SCAN's structures, at 480 and 480 eV. The structures were scaled by 0.998 for PBEsol, which brings the pure host to that functional's own volume. There is no spin–orbit coupling, and no vibration or temperature. Neighbours are listed out to 2.64 Å, or to 1.22 times the nearest one's distance if that is more.", "known_errors": "No segregation energy has been checked against a measurement. Wider or longer cells moved ten guests' energies by 0.003 eV (3%) on average, and at most by 0.019. A search with about three times the starts, and harder shakes, changed one of 32 cases drawn at random by over 0.01 eV: an interstitial H, by 0.08. None of those guests had a lone pair.", "segregation_energy_on_the_site_nearest_the_fault's_middle_eV": {"r2SCAN": 0.021, "HSE06": 0.022, "PBEsol": 0.018}, "agreement": "The methods agree on the sign. They span 0.004, or 20% of their mean size.", "lowest_site_near_the_fault": {"height_ang": 1.78, "segregation_energy_eV": {"r2SCAN": -0.006, "HSE06": 0.001, "PBEsol": -0.013}}, "sites": [{"height_ang": -1.09, "segregation_energy_eV": {"r2SCAN": 0.021, "HSE06": 0.022, "PBEsol": 0.018}, "r2SCAN": {"without_the_guest": {"stacking": "cubic", "neighbours_ang": "3 N at 2.163, 1 N at 2.176", "bader_charge_e": 1.55}, "neighbours_ang": "4 N at 2.002", "move_off_the_site_ang": 0.01, "bader_charge_e": 1.53, "moment_muB": 3.91, "gap_on_a_mesh_that_misses_the_band_edges_eV": 0.94}}, {"height_ang": 1.78, "segregation_energy_eV": {"r2SCAN": -0.006, "HSE06": 0.001, "PBEsol": -0.013}, "r2SCAN": {"without_the_guest": {"stacking": "hexagonal", "neighbours_ang": "3 N at 2.164, 1 N at 2.170", "bader_charge_e": 1.54}, "neighbours_ang": "1 N at 1.995, 3 N at 2.002", "move_off_the_site_ang": 0.01, "bader_charge_e": 1.53, "moment_muB": 3.9, "gap_on_a_mesh_that_misses_the_band_edges_eV": 0.98}}, {"height_ang": -3.95, "segregation_energy_eV": {"r2SCAN": 0.001}, "r2SCAN": {"without_the_guest": {"stacking": "hexagonal", "neighbours_ang": "3 N at 2.162, 1 N at 2.169", "bader_charge_e": 1.55}, "neighbours_ang": "1 N at 1.994, 3 N at 2.003", "move_off_the_site_ang": 0.01, "bader_charge_e": 1.54, "moment_muB": 3.91, "gap_on_a_mesh_that_misses_the_band_edges_eV": 0.93}}, {"height_ang": 4.65, "segregation_energy_eV": {"r2SCAN": 0.0}, "r2SCAN": {"without_the_guest": {"stacking": "hexagonal", "neighbours_ang": "3 N at 2.162, 1 N at 2.170", "bader_charge_e": 1.55}, "neighbours_ang": "1 N at 1.993, 3 N at 2.004", "move_off_the_site_ang": 0.01, "bader_charge_e": 1.54, "moment_muB": 3.91, "gap_on_a_mesh_that_misses_the_band_edges_eV": 0.98}}, {"height_ang": 10.37, "segregation_energy_eV": {"r2SCAN": 0.0}, "r2SCAN": {"without_the_guest": {"stacking": "hexagonal", "neighbours_ang": "3 N at 2.162, 1 N at 2.170", "bader_charge_e": 1.55}, "neighbours_ang": "1 N at 1.993, 3 N at 2.003", "move_off_the_site_ang": 0.01, "bader_charge_e": 1.54, "moment_muB": 3.91, "gap_on_a_mesh_that_misses_the_band_edges_eV": 0.96}}, {"height_ang": -12.54, "role": "the reference", "stands_at_eV": 0.0, "r2SCAN": {"without_the_guest": {"stacking": "hexagonal", "neighbours_ang": "3 N at 2.162, 1 N at 2.170", "bader_charge_e": 1.55}, "neighbours_ang": "1 N at 1.994, 3 N at 2.003", "move_off_the_site_ang": 0.01, "bader_charge_e": 1.54, "moment_muB": 3.91, "gap_on_a_mesh_that_misses_the_band_edges_eV": 0.95}}], "change_in_the_fault's_energy_for_each_percent_of_those_sites_mJ_per_m2": {"about": "It's an estimate for dilute guests spread at random, with no segregation. One part sums the energies on the 4 atomic planes of In nearest the fault, and is uncertain by about 0.3, from the reference alone. The other is from the clean fault's energies in the DFT code under biaxial strains of ±2%, as each per cent changes the lattice by −0.091%, taken as alike along all axes.", "r2SCAN": -0.3, "its_parts": {"from_the_sites": 0.2, "from_the_lattice": -0.5}}, "relaxation_volume_at_the_reference_from_the_cell's_pressure_r2SCAN_ang3": -8.5, "clean_fault_r2SCAN": {"energy_mJ_per_m2": 40.8, "expansion_along_the_normal_ang": 0.02, "volume_for_each_site_ang3": 15.6}, "perfect_crystal_r2SCAN": {"space_group": "P6_3mc (186)", "unstrained_cell_to_which_the_indices_refer": {"a_ang": 3.548, "b_ang": 3.548, "c_ang": 5.722, "alpha": 90.0, "beta": 90.0, "gamma": 120.0}, "bulk_modulus_at_fixed_shape_and_sites_GPa": 140, "unstrained_gap_eV": 0.08}, "structures_r2SCAN": {"about": "The atoms are those nearest the guest, in Å from it, with z along the fault's normal.", "cell_ang": [[10.643, -6.145, 0.0], [0.0, 12.289, 0.0], [-1.774, 1.024, 25.769]], "at_a_height_of_-1.09_ang": ["Fe 0.000 0.000 0.000", "N 1.640 -0.947 -0.648", "N -1.640 -0.947 -0.648", "N 0.000 1.894 -0.648", "N 0.000 0.000 2.004", "In 0.000 -2.023 2.826", "In 1.751 1.011 2.826", "In -1.752 1.011 2.826", "In -1.748 -1.009 -2.834", "In 1.748 -1.009 -2.834", "In 0.000 2.018 -2.834", "In 3.505 0.001 -0.009", "In 1.752 -3.036 -0.009", "In -1.753 3.036 -0.009", "In 1.753 3.036 -0.009", "In -1.752 -3.036 -0.009", "In -3.506 0.001 -0.009", "N 0.000 0.000 -3.585"], "at_the_reference": ["Fe 0.000 0.000 0.000", "N 0.000 0.000 1.994", "N 1.642 -0.948 -0.647", "N 0.000 1.896 -0.647", "N -1.642 -0.948 -0.647", "In -1.752 -1.012 2.810", "In 1.752 -1.012 2.810", "In 0.000 2.023 2.810", "In -1.748 -1.010 -2.834", "In 1.748 -1.009 -2.834", "In 0.000 2.018 -2.834", "In 1.757 3.034 -0.014", "In 3.506 0.004 -0.014", "In -1.750 -3.038 -0.014", "In 1.749 -3.039 -0.014", "In -3.506 0.004 -0.014", "In -1.757 3.034 -0.014", "N 0.000 0.000 -3.585"]}, "run_times": ["r²SCAN relaxation of the perfect crystal, in the DFT code (4 atoms): 14 s on 8 vCPUs (AMD EPYC).", "r²SCAN relaxation of a fault, with single points of it and of the perfect crystal, in the DFT code (18 atoms): 140 s on 16 vCPUs (Intel Xeon).", "a search of a guest's sites and forms on the learned potential PET-MAD (216 atoms): 91 s on 16 vCPUs (AMD EPYC).", "r²SCAN runs of the wide cell without a guest, in the DFT code, 2 runs (216 atoms): 98 to 761 s each on 16 vCPUs (Intel Xeon).", "r²SCAN relaxation and single point of a guest at one site, in the DFT code, 6 runs (216 atoms): 1,067 to 3,375 s each on 16 vCPUs (AMD EPYC, Intel Xeon).", "HSE06 single points on r²SCAN's structures, in the DFT code (216 atoms): 165 s on one H100.", "PBEsol search for the perfect crystal's volume, in the DFT code (4 atoms): 5 s on 8 vCPUs (AMD EPYC).", "PBEsol single points on r²SCAN's structures, in the DFT code, 3 runs (216 atoms): 606 to 1,281 s each on 16 vCPUs (AMD EPYC 9755, Intel Xeon)."]}